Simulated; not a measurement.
{"reaction": "TiHCpCl2 + BH3 → TiH2CpCl + BH2Cl", "what": "Exchange of ligands in the gas: Cl on Ti changes places with H on the B of BH3.", "abbreviations": {"Cp": "cyclopentadienyl, C5H5"}, "about": "One reaction of two uncharged molecules in the gas. The first is a precursor for atomic layer or chemical vapour deposition, a fragment of one or the product of its earlier exchanges, and the other a co-reactant, etchant, by-product or radical that it may meet. Such reactions run where doses overlap, and are only analogues of those on a surface. The reaction was listed by rule, so the same pair may react faster in another way, and its molecules may never have been made. Each is taken as a monomer, though some, such as BH3 and many of Al's, dimerise. Formulas show which atoms are joined, and no multiple bonds.", "method": {"program": "PySCF 2.15.1, in Gaussian basis sets with density fitting. Elements beyond Kr have scalar-relativistic core potentials, and lighter ones no relativity.", "search": "The learned potential OrbMol-v2 searched each molecule's shapes, conformers and spins. It sought the path from random guesses with the bonds half made, and by drawing the free molecules together, and followed each saddle down on both sides. Isomers of one complex are taken to interconvert freely.", "structures": "The lowest few forms of each molecule and the lowest path's saddles were relaxed in ωB97X-D3(BJ), in def2-TZVP with def2-SVP on C and H. So were that path's intermediates, and the reactants' complex and the deepest one where the potential binds them by over 34 kJ/mol, in one whole spin. That functional also gave the harmonic vibrations (by finite differences), the dipoles, the Mayer bond orders and the Hirshfeld charges, whose free atoms are spherical, spin-restricted Hartree–Fock ones.", "energies": "Single points on those structures in def2-TZVPD, with no counterpoise correction. ωB97M-V is the main method, and each molecule has the spin that is lowest in it. Open shells are unrestricted, and so is a singlet saddle, pair's complex or molecule with a partly filled d shell, where ωB97X-D3(BJ) finds that lower. Those states were tested for stability only in that functional, from which the others start. The d⁰ molecules of Cr, Ru and Os were tested too, unless a doubt says otherwise, but are taken as open shells only where all four functionals prefer that by 8 kJ/mol or more, since exact exchange favours it. Other singlet molecules are restricted and untested. r²SCAN has no exact exchange, and usually puts barriers too low. Spin–orbit coupling is left out, but for the levels of free O, OH and halogen atoms, which are from separate first-order PBE0 runs in our DFT code.", "CCSD(T)": "On restricted Hartree–Fock orbitals with a frozen core, in def2-TZVPP, plus MP2's change on going to def2-QZVPP. It isn't extrapolated to a complete basis. Transition metals' outer s and p shells, and the d shells of Ga to Br and In to I, are correlated in these valence bases with no counterpoise correction, which overbinds their saddles and complexes (by up to 26 kJ/mol, or 39%, in a few tests in MP2).", "thermal_terms": "Ideal gases at 1 bar, of rigid rotors with unscaled harmonic vibrations, each in one conformer. The entropy of modes under about 100 cm⁻¹ is damped by Grimme's formula. All the methods share these terms.", "rates": "Transition-state theory from the free reactants over each saddle, with Eckart's tunnelling. That is in series with their meeting, as hard spheres 5 Å across, and with the products' parting, by detailed balance with such a meeting (or for a single product, with its falling apart at kT/h). They're forward rates, in the limit of high pressure, with any complex in a steady state. An error of 10 kJ/mol changes one eightfold at 300 °C. The shared entropies' error can be tenfold too, and isn't in the spread."}, "known_errors": ["Against measurements on small molecules, ωB97M-V missed three of our five marks. Its reaction enthalpies are off by 7 kJ/mol on average (8%) in 27 cases with no transition metal, which passed, and by 20 (24%) in 14 with one, which missed. Its 16 rates of abstraction are off threefold on average, which passed. Its 12 other rates are off twentyfold, and their changes between like cases by 106%, which missed. The worst are its only two of transition metals: Ti(NMe2)4 with NH3 is ten million times too slow, for no known reason, and Fe(CO)4 with H2, which changes spin, 20,000 times too fast. Its 20 activation energies are off by 7 kJ/mol (42%), which missed. In that order CCSD(T), which lacks that Ti case, is off by 6%, 16%, elevenfold, eightfold and 21%. Four more cases have no calculated rate. Nearly all the rates are of silanes and germanes, and none is of Mo, W, Ru, Rh or Ir, nor of an exchange between centres, a silylation, an addition to an oxo or a transfer of O.", "In 47 random cases with a rate, most of them small, a separate search from other random starts gave one over ten times higher in 1 (2%), by 300,000 times, and over ten times lower in 2.", "DFT refines only the potential's lowest saddle for a stage, unless that fails. "], "molecules": {"TiHCpCl2": {"spin": "singlet", "reacting_bonds": ["Ti–Cl 2.21 Å, order 1.11"], "dipole_D": 4.17, "symmetry_number": 1}, "BH3": {"spin": "singlet", "reacting_bonds": ["B–H 1.20 Å, order 0.98"], "charges_e": ["B +0.18"], "dipole_D": 0.0, "symmetry_number": 6}, "TiH2CpCl": {"spin": "singlet", "reacting_bonds": ["Ti–H 1.68 Å, order 0.94"], "dipole_D": 3.48, "symmetry_number": 1}, "BH2Cl": {"spin": "singlet", "reacting_bonds": ["B–Cl 1.74 Å, order 1.32"], "charges_e": ["B +0.17"], "dipole_D": 0.64, "symmetry_number": 2}}, "reaction_enthalpy_at_298_K_kJ_mol": {"ωB97M-V": 87.1, "PW6B95-D3(BJ)": 92.7, "PBE0-D3(BJ)": 91.8, "r²SCAN-D4": 99.0, "CCSD(T)": 99.3, "range": "12.2 kJ/mol, 13% of their mean size", "signs": "agree"}, "of_which_zero_point_kJ_mol": -2.7, "reaction_entropy_at_298_K_J_mol_K": 21.0, "ωB97M-V_reaction_free_energy_at_1_bar_kJ_mol": {"100 °C": 79.2, "200 °C": 77.0, "300 °C": 74.9, "400 °C": 72.6}, "paths": [{"whole_spin": "singlet", "tries": 88, "path": "The lowest found. A lower one may exist.", "stages": [{"no_barrier": "On the potential the free reactants can fall together into an intermediate with both the old and the new bonds with no barrier. ωB97X-D3(BJ) single points at 24 places on that approach, from +3 to -89 kJ/mol over those molecules in their lowest spins, show none over 4 kJ/mol, though one between two of them wouldn't show, and that functional and basis tend to bind more than ωB97M-V does."}, {"no_barrier": "On the potential the free products can fall together into an intermediate with both the old and the new bonds with no barrier. ωB97X-D3(BJ) single points at 22 places on that approach, from +3 to -195 kJ/mol over those molecules in their lowest spins, show none over 4 kJ/mol, though one between two of them wouldn't show, and that functional and basis tend to bind more than ωB97M-V does."}], "lowest_complexes_found": [{"what": "the reactants' complex", "enthalpy_over_the_free_reactants_at_298_K_kJ_mol": {"ωB97M-V": -145.3, "PW6B95-D3(BJ)": -170.3, "PBE0-D3(BJ)": -174.3, "r²SCAN-D4": -174.7, "range": "29.4 kJ/mol, 18% of their mean size", "signs": "agree"}, "entropy_at_298_K_J_mol_K": -162.7, "parting": ["Ti–Cl 2.24 Å, order 1.14", "B–H 1.26 Å, order 0.63"], "forming": ["Ti–H 1.91 Å, order 0.32", "B–Cl 3.42 Å, order 0.02"], "other_bonds_between_the_two": ["Ti–B 2.14 Å, order 0.67", "Ti–H 2.07 Å, order 0.21", "H–B 1.26 Å, order 0.63"], "charge_on_the_first_reactants_atoms_e": 0.15}, {"what": "an intermediate with both the old and the new bonds", "enthalpy_over_the_free_reactants_at_298_K_kJ_mol": {"ωB97M-V": -84.8, "PW6B95-D3(BJ)": -99.9, "PBE0-D3(BJ)": -102.9, "r²SCAN-D4": -94.0, "range": "18.1 kJ/mol, 19% of their mean size", "signs": "agree"}, "entropy_at_298_K_J_mol_K": -160.2, "parting": ["Ti–Cl 2.48 Å, order 0.49", "B–H 1.25 Å, order 0.70"], "forming": ["Ti–H 1.95 Å, order 0.26", "B–Cl 1.91 Å, order 0.81"], "other_bonds_between_the_two": ["Ti–B 2.24 Å, order 0.41", "Ti–H 2.05 Å, order 0.21"], "charge_on_the_first_reactants_atoms_e": 0.13}]}], "rates": {"no_saddle": "The methods enter only by the reaction's free energy, so their agreement says nothing of the rate's error.", "°C": [100, 200, 300, 400], "log10_rate_constant_cm3_per_molecule_and_s": {"ωB97M-V": [-20.5, -17.9, -16.2, -14.9], "PW6B95-D3(BJ)": [-21.3, -18.5, -16.7, -15.4], "PBE0-D3(BJ)": [-21.2, -18.4, -16.6, -15.3], "r²SCAN-D4": [-22.2, -19.2, -17.2, -15.9], "CCSD(T)": [-22.2, -19.2, -17.3, -15.9], "range": [1.7, 1.3, 1.1, 1.0]}, "ωB97M-V_log10_chance_per_collision": [-11.3, -8.7, -7.0, -5.9], "ωB97M-V_limited_at_300_°C_by": "the products' parting, so this is only a ceiling, and the need to line up can make the real rate far lower"}, "doubts": ["Some of these results are doubtful; see the notes after them."], "notes_on_the_results": {"doubts": ["At 100 °C and 1 bar a complex's free energy in ωB97M-V is 85 kJ/mol under both the free reactants' and the products'. So once collisions have cooled it the pair can be held there, and the products may come far more slowly than this rate, which counts only free reactants."]}, "run_times": ["search over shapes, conformers and spins, with the learned potential OrbMol-v2, 4 runs (4 to 14 atoms): 12 to 65 s each on 4 vCPUs (AMD EPYC, Intel Xeon).", "ωB97X-D3(BJ) relaxations and vibrations, and single points in four functionals, in PySCF, 2 runs (14 atoms): 655 to 995 s each on 8 vCPUs (AMD EPYC).", "ωB97X-D3(BJ) relaxations and vibrations, and single points in four functionals, in PySCF, 2 runs (4 atoms): 14 to 18 s each on 4 vCPUs (AMD EPYC).", "search for a reaction's path, with the learned potential OrbMol-v2 (18 atoms): 741 s on 16 vCPUs (AMD EPYC).", "ωB97X-D3(BJ) single points along a path, in PySCF, 2 runs (18 atoms): 585 to 652 s each on 8 vCPUs (AMD EPYC).", "ωB97X-D3(BJ) relaxation of a complex, its vibrations, and single points in four functionals, in PySCF, 2 runs (18 atoms): 1,532 to 3,193 s each on 8 vCPUs (AMD EPYC).", "CCSD(T) in a triple-zeta basis, and MP2 in that and a quadruple-zeta one, in PySCF, 2 runs (14 atoms): 2,395 to 2,953 s each on 16 vCPUs (AMD EPYC, Intel Xeon).", "CCSD(T) in a triple-zeta basis, and MP2 in that and a quadruple-zeta one, in PySCF, 2 runs (4 atoms): 5 to 42 s each on 4 vCPUs (AMD EPYC)."]}